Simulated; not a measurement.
{"material": "P4₁2₁2 MgAs₄(100) on P-4m2 Ga₂AsP(112) [zincblende (110)]", "family": "junctions of semiconductors and insulators", "design": {"substrate": "Ga2AsP", "film": "MgAs4", "fit": 1}, "method": "One abrupt interface between two stoichiometric slabs in vacuum, at 0 K, with the film strained to the substrate. Indices are on the axes of each space group's standard setting. Each crystal was relaxed beforehand in r²SCAN+rVV10 in VASP. The learned potential PET-MAD ranked its faces and endings, and with D3 chose the arrangement, and but for magnetic metals and some other magnets set the film's thinning and inner displacements and each slab's far face, which DFT holds as they are. r²SCAN+rVV10 in our DFT code (PAW, 480 eV, dipole correction) relaxed up to 6 Å on each side of the interface, and the same atoms of each slab alone, for up to three pairs of endings. The values are those of the pair with the highest work of separation less the cost of its two cuts, which is the potential's less what the bare slabs gain in DFT. Band edges are those of the unstrained bulk crystals in HSE06, plus any spin–orbit shift from r²SCAN in VASP, lined up by the atoms' potentials in each slab's middle, and followed to the interface along any field there.", "check_against_measurements": {"summary": "The valence offsets were compared with published measurements on 103 pairs, whatever face was measured, and the conduction offsets on 40, many of them derived from measured gaps. They were 0.91 and 0.93 eV off (root mean square). Half of the valence offsets were within 0.38 eV, but 19 missed by over 1 eV, and the worst by 3.9 eV. Sorted afterwards, those with a face that is said to be made neutral by a partly filled plane, or with a warning of a field, did no better than predicting no change, and those with a gap of over 6 eV were about 1.2 eV off. The work and the dipole are unchecked. About a fifth of the library was added after this comparison: most of its magnets, ordered alloys and semimetals, every crystal of over 24 atoms, and those with Pr, Nd or a noble gas.", "properties": {"valence offset": {"bar": "missed, with a mean error in a change of 0.92 eV, against a bar of 0.35 and 1.76 for predicting no change", "least_change_taken_as_resolved": "0.95 eV"}, "conduction offset": {"bar": "missed, with a mean error in a change of 0.70 eV, against a bar of 0.35 and 1.42 for predicting no change", "least_change_taken_as_resolved": "0.95 eV"}}}, "warnings": ["Ga₂AsP is a small ordered cell, which stands for a crystal whose mixed atoms are usually disordered. Its gap and band edges may differ from a random one's by a few tenths of an eV.", "Nothing tests how far the two crystals would react in time, or whether this interface could be grown. Other faces, endings or oxygen contents can give very different values."], "caution": "Some of these results are doubtful; see the notes after them.", "substrate": {"formula": "Ga2AsP", "space_group": "P-4m2", "lattice_lengths_A": [3.912, 3.912, 5.561], "face": "(112)", "cells_in_the_ending": 1, "outer_planes_before_relaxing": "Ga₂AsP, Ga₂AsP at 2.0 Å", "on_the_relaxed_bare_face": "each element's outermost atom lies at a depth of 0.0 Å for As, 0.1 Å for P and 0.7 Å for Ga", "hse06_gap_eV": 1.76, "r2scan_rvv10_gap_without_spin_orbit_coupling_eV": 1.45, "spin_orbit_coupling_included": true, "bare_ionisation_energy_eV": 5.39, "bare_electron_affinity_eV": 3.63}, "film": {"formula": "MgAs4", "space_group": "P4_12_12", "lattice_lengths_A": [5.401, 5.401, 15.846], "face": "(100)", "cells_in_the_ending": 1, "outer_planes_before_relaxing": "Mg, As at 0.9 Å, As₂ at 1.5 Å, As at 2.0 Å (the cut goes through a plane of As₃, and leaves it partly filled, with As)", "on_the_relaxed_bare_face": "each element's outermost atom lies at a depth of 0.0 Å for As and 0.2 Å for Mg", "note": "The lattice lengths are the unstrained crystal's, and the bare levels the strained film's.", "hse06_gap_eV": 1.4, "r2scan_rvv10_gap_without_spin_orbit_coupling_eV": 1.08, "spin_orbit_coupling_included": true, "bare_ionisation_energy_eV": 4.88, "bare_electron_affinity_eV": 3.47}, "fit": "1 cell of MgAs₄(100) on 2 of Ga₂AsP(112), with [010] along [1-10], in 86.8 Å² and 186 atoms; the film is strained by +2.5% and −1.0% in the plane and −0.7% along its normal", "values": {"valence_offset_eV": 0.33, "conduction_offset_eV": -0.02, "work_of_separation_J_per_m2": 0.8, "shortest_distance_across_A": 2.41, "interface_dipole_eV": -0.18, "alignment": "between types I and II, as the two conduction edges are nearly level"}, "standard_errors": {}, "definitions": {"valence_offset_eV": "The film's valence edge less the substrate's.", "conduction_offset_eV": "The film's conduction edge less the substrate's.", "work_of_separation_J_per_m2": "The energy to part the interface into two relaxed slabs, with the film still strained.", "shortest_distance_across_A": "The shortest distance between an atom of the substrate and one of the film.", "interface_dipole_eV": "How far joining raises the film's levels against the substrate's, from where a common vacuum level puts them."}, "search": ["the learned potential PET-MAD, with D3's dispersion, relaxed 64 placings of 2 pairs of endings, and has a work of separation of 0.78 J/m² for this one", "Ga₂AsP ends, before relaxing and in one cell of its face, in Ga₂AsP, Ga₂AsP at 2.0 Å", "MgAs₄ ends, before relaxing and in one cell of its face, in Mg, As at 0.9 Å, As₂ at 1.5 Å, As at 2.0 Å (the cut goes through a plane of As₃, and leaves it partly filled, with As)", "Ga₂AsP's indices are on its ordered cell's axes, and its (112) is the (110) face of its parent zincblende", "MgAs₄ is chiral, and the search may have laid it in either hand"], "other_endings": ["in the same DFT with MgAs₄ ending in Mg, As at 1.1 Å, As at 1.5 Å, As at 2.0 Å (the cut goes through a plane of As₂, and leaves it partly filled, with As), which ranks 0.18 J/m² behind: valence offset −0.31 eV, conduction offset −0.67 eV, dipole −0.54 eV and work of separation 0.58 J/m², with a bare ionisation energy of 5.17 eV for MgAs₄ and Mg–P nearest across (its joined cell's furthest atom, of Mg, moved 0.77 Å; less sure, for states deep in a bare slab's gap)"], "bonding": "shortest distance across 2.41 Å (As–Ga, the film's atom first); contacts within 1.17 times their covalent radii and 0.7 Å of both atoms' shortest: As–Ga 2.3 per nm² at 2.41–2.52 Å, Mg–P 1.2 per nm² at 2.44 Å, As–As 1.2 per nm² at 2.51 Å", "structure": {"cell_A": [[5.533, 0.0, 0.0], [0.0, 15.689, 0.0], [0.0, 0.0, 61.44]], "symbols": "Ga As P Ga Ga As P Ga Ga As P Ga Ga As P Ga Ga As P Ga Ga As P Ga Ga As P Ga Ga As P Ga Ga As P Ga Ga As P Ga Ga As P Ga Ga As P Ga Ga As P Ga Ga As P Ga Ga As P Ga Ga As P Ga Ga As P Ga Ga As P Ga Ga As P Ga Ga As P Ga Ga As P Ga Ga As P Ga Ga As P Ga Ga As P Ga Mg As As As As Mg As As As As As As As As Mg Mg As As As As As As As As Mg Mg As As As As As As As As Mg Mg As As As As As As As As Mg Mg As As As As As As As As Mg Mg As As As As As As As As Mg Mg As As As As As As As As Mg Mg As As As As As As As As Mg As As As As Mg", "substrate_atoms": 96, "positions_from_the_learned_potential_A": [[1.82, 3.82, 7.53], [2.96, 5.83, 6.86], [2.92, 1.84, 6.98], [1.74, 7.78, 7.57], [4.16, 1.84, 9.0], [5.53, 3.85, 9.09], [5.53, 7.76, 9.13], [4.13, 5.85, 9.03], [1.41, 7.74, 11.05], [2.8, 1.89, 11.04], [2.79, 5.8, 11.03], [1.39, 3.88, 11.09], [4.15, 5.77, 12.98], [0.0, 7.76, 13.01], [5.53, 3.84, 13.01], [4.15, 1.92, 13.05], [1.38, 3.82, 14.94], [2.77, 5.81, 14.97], [2.77, 1.89, 14.97], [1.38, 7.81, 15.01], [4.15, 1.87, 16.9], [5.53, 3.86, 16.93], [0.0, 7.78, 16.93], [4.15, 5.86, 16.97], [1.38, 7.76, 18.86], [2.77, 1.91, 18.9], [2.77, 5.83, 18.9], [1.38, 3.91, 18.93], [4.15, 5.81, 20.82], [0.0, 7.8, 20.86], [5.53, 3.88, 20.86], [4.15, 1.96, 20.89], [1.38, 3.86, 22.78], [2.77, 5.85, 22.82], [2.77, 1.93, 22.82], [1.38, 0.0, 22.85], [4.16, 1.89, 24.72], [5.52, 3.9, 24.72], [0.01, 7.84, 24.82], [4.15, 5.92, 24.81], [1.34, 7.78, 26.82], [2.74, 1.91, 26.69], [2.77, 5.91, 26.75], [1.4, 3.99, 26.66], [4.14, 5.96, 28.7], [0.02, 15.57, 28.78], [5.46, 3.98, 28.45], [4.28, 1.97, 28.55], [1.82, 11.66, 7.53], [2.96, 13.68, 6.86], [2.92, 9.69, 6.98], [1.74, 15.62, 7.57], [4.16, 9.68, 9.0], [5.53, 11.7, 9.09], [5.53, 15.6, 9.13], [4.13, 13.69, 9.03], [1.41, 15.58, 11.05], [2.8, 9.74, 11.04], [2.79, 13.64, 11.03], [1.39, 11.72, 11.09], [4.15, 13.61, 12.98], [0.0, 15.61, 13.01], [5.53, 11.69, 13.01], [4.15, 9.76, 13.05], [1.38, 11.66, 14.94], [2.77, 13.66, 14.97], [2.77, 9.74, 14.97], [1.38, 15.65, 15.01], [4.15, 9.71, 16.9], [5.53, 11.71, 16.93], [0.0, 15.63, 16.93], [4.15, 13.7, 16.97], [1.38, 15.6, 18.86], [2.77, 9.76, 18.9], [2.77, 13.68, 18.9], [1.38, 11.75, 18.93], [4.15, 13.65, 20.82], [0.0, 15.65, 20.86], [5.53, 11.73, 20.86], [4.15, 9.8, 20.89], [1.38, 11.7, 22.78], [2.77, 13.7, 22.82], [2.77, 9.78, 22.82], [1.38, 7.85, 22.85], [4.14, 9.74, 24.74], [0.02, 11.72, 24.79], [5.53, 15.64, 24.79], [4.17, 13.7, 24.78], [1.39, 15.6, 26.72], [2.75, 9.77, 26.76], [2.74, 13.67, 26.7], [1.34, 11.75, 26.85], [4.37, 13.51, 28.32], [0.17, 7.83, 28.99], [0.15, 11.74, 28.92], [4.54, 9.81, 28.37], [4.43, 15.47, 54.35], [0.39, 1.96, 54.58], [3.08, 4.14, 53.34], [0.06, 13.27, 53.86], [2.08, 0.64, 53.42], [3.91, 11.96, 52.3], [5.16, 3.11, 52.57], [2.54, 6.1, 52.2], [0.74, 14.77, 52.05], [2.18, 9.87, 51.9], [3.16, 1.98, 51.64], [4.54, 7.22, 51.39], [2.74, 13.89, 50.98], [0.42, 11.05, 50.72], [1.57, 4.04, 50.6], [4.41, 0.06, 49.99], [3.09, 8.67, 50.0], [5.52, 5.94, 49.58], [1.72, 12.55, 49.26], [0.49, 2.03, 49.13], [4.9, 9.85, 48.88], [3.66, 4.7, 48.66], [5.35, 13.77, 48.46], [2.3, 0.79, 48.08], [1.01, 7.89, 47.95], [3.78, 11.82, 47.38], [5.07, 3.23, 47.26], [2.58, 5.94, 46.87], [0.9, 15.01, 46.67], [2.14, 9.85, 46.45], [3.23, 2.01, 46.2], [4.47, 7.15, 45.98], [2.79, 13.78, 45.78], [0.31, 11.07, 45.4], [1.59, 3.97, 45.27], [4.36, 0.04, 44.7], [3.07, 8.63, 44.57], [0.02, 5.92, 44.19], [1.71, 12.54, 43.99], [0.47, 2.0, 43.77], [4.9, 9.85, 43.52], [3.66, 4.7, 43.29], [5.35, 13.77, 43.09], [2.3, 0.79, 42.71], [1.01, 7.89, 42.59], [3.78, 11.82, 42.01], [5.07, 3.23, 41.89], [2.58, 5.94, 41.5], [0.9, 15.01, 41.31], [2.14, 9.85, 41.09], [3.23, 2.01, 40.84], [4.47, 7.15, 40.62], [2.79, 13.78, 40.41], [0.31, 11.07, 40.03], [1.59, 3.97, 39.9], [4.36, 0.04, 39.34], [3.07, 8.63, 39.21], [0.02, 5.92, 38.82], [1.71, 12.54, 38.62], [0.47, 2.0, 38.41], [4.9, 9.85, 38.16], [3.66, 4.7, 37.93], [5.35, 13.77, 37.73], [2.3, 0.79, 37.35], [1.01, 7.89, 37.22], [3.78, 11.82, 36.65], [5.07, 3.23, 36.53], [2.58, 5.94, 36.14], [0.9, 15.01, 35.94], [2.07, 9.86, 35.65], [3.27, 1.99, 35.48], [4.43, 7.27, 35.34], [2.7, 13.69, 35.0], [0.21, 11.03, 34.56], [1.6, 3.96, 34.65], [4.33, 15.55, 34.0], [3.06, 8.65, 33.8], [0.08, 5.99, 33.66], [1.62, 12.47, 33.16], [0.43, 1.84, 33.36], [4.78, 9.91, 32.63], [3.61, 4.97, 32.8], [5.31, 13.75, 32.19], [2.25, 0.7, 32.14], [0.91, 7.88, 31.93], [4.94, 3.26, 31.73], [2.87, 6.31, 30.87], [1.42, 14.64, 30.65], [3.03, 2.35, 30.58], [1.36, 4.34, 30.38]], "relaxed_positions_A": [[1.82, 3.82, 7.53], [2.96, 5.83, 6.86], [2.92, 1.84, 6.98], [1.74, 7.78, 7.57], [4.16, 1.84, 9.0], [5.53, 3.85, 9.09], [5.53, 7.76, 9.13], [4.13, 5.85, 9.03], [1.41, 7.74, 11.05], [2.8, 1.89, 11.04], [2.79, 5.8, 11.03], [1.39, 3.88, 11.09], [4.15, 5.77, 12.98], [0.0, 7.76, 13.01], [5.53, 3.84, 13.01], [4.15, 1.92, 13.05], [1.38, 3.82, 14.94], [2.77, 5.81, 14.97], [2.77, 1.89, 14.97], [1.38, 7.81, 15.01], [4.15, 1.87, 16.9], [5.53, 3.86, 16.93], [0.0, 7.78, 16.93], [4.15, 5.86, 16.97], [1.38, 7.76, 18.86], [2.77, 1.91, 18.9], [2.77, 5.83, 18.9], [1.38, 3.91, 18.93], [4.15, 5.81, 20.82], [0.0, 7.8, 20.86], [5.53, 3.88, 20.86], [4.15, 1.96, 20.89], [1.38, 3.86, 22.78], [2.77, 5.85, 22.82], [2.77, 1.93, 22.82], [1.38, 0.0, 22.85], [4.15, 1.89, 24.73], [5.52, 3.9, 24.73], [0.01, 7.84, 24.8], [4.15, 5.92, 24.82], [1.33, 7.78, 26.8], [2.74, 1.91, 26.7], [2.76, 5.91, 26.75], [1.4, 3.98, 26.68], [4.13, 5.95, 28.71], [0.03, 15.57, 28.79], [5.45, 3.98, 28.45], [4.27, 1.97, 28.57], [1.82, 11.66, 7.53], [2.96, 13.68, 6.86], [2.92, 9.69, 6.98], [1.74, 15.62, 7.57], [4.16, 9.68, 9.0], [5.53, 11.7, 9.09], [5.53, 15.6, 9.13], [4.13, 13.69, 9.03], [1.41, 15.58, 11.05], [2.8, 9.74, 11.04], [2.79, 13.64, 11.03], [1.39, 11.72, 11.09], [4.15, 13.61, 12.98], [0.0, 15.61, 13.01], [5.53, 11.69, 13.01], [4.15, 9.76, 13.05], [1.38, 11.66, 14.94], [2.77, 13.66, 14.97], [2.77, 9.74, 14.97], [1.38, 15.65, 15.01], [4.15, 9.71, 16.9], [5.53, 11.71, 16.93], [0.0, 15.63, 16.93], [4.15, 13.7, 16.97], [1.38, 15.6, 18.86], [2.77, 9.76, 18.9], [2.77, 13.68, 18.9], [1.38, 11.75, 18.93], [4.15, 13.65, 20.82], [0.0, 15.65, 20.86], [5.53, 11.73, 20.86], [4.15, 9.8, 20.89], [1.38, 11.7, 22.78], [2.77, 13.7, 22.82], [2.77, 9.78, 22.82], [1.38, 7.85, 22.85], [4.14, 9.74, 24.74], [0.02, 11.72, 24.79], [5.53, 15.64, 24.79], [4.17, 13.7, 24.79], [1.38, 15.6, 26.73], [2.76, 9.77, 26.77], [2.74, 13.67, 26.71], [1.35, 11.75, 26.85], [4.36, 13.52, 28.36], [0.18, 7.81, 28.97], [0.16, 11.74, 28.92], [4.56, 9.81, 28.37], [4.44, 15.48, 54.39], [0.4, 1.97, 54.62], [3.09, 4.15, 53.37], [0.07, 13.28, 53.89], [2.09, 0.65, 53.45], [3.92, 11.96, 52.33], [5.17, 3.12, 52.61], [2.55, 6.1, 52.23], [0.75, 14.77, 52.08], [2.19, 9.87, 51.94], [3.16, 1.98, 51.67], [4.55, 7.23, 51.42], [2.75, 13.9, 51.01], [0.43, 11.05, 50.75], [1.58, 4.05, 50.63], [4.42, 0.06, 50.03], [3.1, 8.67, 50.03], [5.53, 5.94, 49.61], [1.73, 12.56, 49.29], [0.5, 2.03, 49.16], [4.91, 9.86, 48.92], [3.67, 4.71, 48.69], [5.36, 13.77, 48.49], [2.31, 0.8, 48.11], [1.02, 7.89, 47.99], [3.79, 11.82, 47.41], [5.08, 3.23, 47.29], [2.58, 5.94, 46.9], [0.91, 15.01, 46.7], [2.15, 9.85, 46.48], [3.24, 2.02, 46.23], [4.48, 7.16, 46.01], [2.8, 13.79, 45.81], [0.32, 11.07, 45.43], [1.6, 3.97, 45.3], [4.37, 0.05, 44.73], [3.08, 8.64, 44.6], [0.03, 5.92, 44.22], [1.71, 12.55, 44.02], [0.47, 2.01, 43.8], [4.91, 9.86, 43.55], [3.67, 4.71, 43.33], [5.36, 13.77, 43.13], [2.31, 0.8, 42.75], [1.02, 7.89, 42.62], [3.79, 11.82, 42.05], [5.08, 3.23, 41.93], [2.58, 5.94, 41.54], [0.91, 15.01, 41.34], [2.15, 9.85, 41.12], [3.24, 2.02, 40.87], [4.48, 7.16, 40.65], [2.8, 13.79, 40.45], [0.32, 11.07, 40.07], [1.6, 3.97, 39.94], [4.37, 0.05, 39.37], [3.08, 8.64, 39.24], [0.03, 5.92, 38.86], [1.71, 12.55, 38.66], [0.47, 2.01, 38.44], [4.91, 9.86, 38.19], [3.67, 4.71, 37.97], [5.36, 13.77, 37.76], [2.31, 0.8, 37.38], [1.02, 7.89, 37.26], [3.79, 11.82, 36.68], [5.08, 3.23, 36.56], [2.58, 5.94, 36.17], [0.91, 15.01, 35.98], [2.07, 9.88, 35.66], [3.27, 1.99, 35.5], [4.43, 7.28, 35.37], [2.7, 13.69, 35.02], [0.2, 11.05, 34.56], [1.6, 3.95, 34.7], [4.34, 15.54, 34.02], [3.08, 8.66, 33.81], [0.1, 5.99, 33.69], [1.62, 12.49, 33.15], [0.45, 1.84, 33.36], [4.8, 9.91, 32.61], [3.63, 4.99, 32.82], [5.29, 13.74, 32.16], [2.25, 0.71, 32.12], [0.97, 7.9, 32.0], [4.92, 3.26, 31.75], [2.88, 6.3, 30.86], [1.43, 14.63, 30.64], [3.0, 2.37, 30.58], [1.33, 4.35, 30.4]], "largest_force_eV_per_A": 0.033}, "notes_on_the_results": {"warnings": ["MgAs₄'s bare levels, and so the dipole, are those of its partly filled plane, and may be far from a real surface's. So may the line-up, where the crystals hardly bond.", "The joined cell has rearranged, moving an atom of Mg in MgAs₄ by 1.3 Å, and another search could end elsewhere."]}, "run_times": ["structure search with the learned potential PET-MAD and D3 (186 atoms): 546 s on 16 vCPUs (Intel Xeon).", "r²SCAN+rVV10 potentials and edges of a bulk crystal in our DFT code, 2 runs (4 to 20 atoms): 7 to 9 s each on 16 vCPUs (AMD EPYC, Intel Xeon).", "HSE06 band edges of a bulk crystal in our DFT code, 2 runs (4 to 20 atoms): 6 to 27 s each on 16 vCPUs (AMD EPYC).", "r²SCAN+rVV10 relaxation of a slab in our DFT code, 5 runs (90 to 186 atoms): 262 to 2,019 s each on 16 vCPUs (Intel Xeon).", "r²SCAN+rVV10 single point of a slab in our DFT code, 5 runs (90 to 186 atoms): 65 to 626 s each on 16 vCPUs (AMD EPYC, Intel Xeon)."]}